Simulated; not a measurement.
{"material": "R-3c Al₂O₃(0001) on P-3m1 Tm₂O₂S(0001)", "family": "junctions of semiconductors and insulators", "design": {"substrate": "Tm2O2S", "film": "Al2O3", "fit": 1}, "method": "One abrupt interface between two stoichiometric slabs in vacuum, at 0 K, with the film strained to the substrate. Indices are on the axes of each space group's standard setting. Each crystal was relaxed beforehand in r²SCAN+rVV10 in VASP. The learned potential PET-MAD ranked its faces and endings, and with D3 chose the arrangement, and but for magnetic metals and some other magnets set the film's thinning and inner displacements and each slab's far face, which DFT holds as they are. r²SCAN+rVV10 in our DFT code (PAW, 480 eV, dipole correction) relaxed up to 6 Å on each side of the interface, and the same atoms of each slab alone, for up to three pairs of endings. The values are those of the pair with the highest work of separation less the cost of its two cuts, which is the potential's less what the bare slabs gain in DFT. Band edges are those of the unstrained bulk crystals in HSE06, plus any spin–orbit shift from r²SCAN in VASP, lined up by the atoms' potentials in each slab's middle, and followed to the interface along any field there.", "check_against_measurements": {"summary": "The valence offsets were compared with published measurements on 103 pairs, whatever face was measured, and the conduction offsets on 40, many of them derived from measured gaps. They were 0.91 and 0.93 eV off (root mean square). Half of the valence offsets were within 0.38 eV, but 19 missed by over 1 eV, and the worst by 3.9 eV. Sorted afterwards, those with a face that is said to be made neutral by a partly filled plane, or with a warning of a field, did no better than predicting no change, and those with a gap of over 6 eV were about 1.2 eV off. The work and the dipole are unchecked. About a fifth of the library was added after this comparison: most of its magnets, ordered alloys and semimetals, every crystal of over 24 atoms, and those with Pr, Nd or a noble gas.", "properties": {"valence offset": {"bar": "missed, with a mean error in a change of 0.92 eV, against a bar of 0.35 and 1.76 for predicting no change", "least_change_taken_as_resolved": "0.95 eV"}, "conduction offset": {"bar": "missed, with a mean error in a change of 0.70 eV, against a bar of 0.35 and 1.42 for predicting no change", "least_change_taken_as_resolved": "0.95 eV"}}}, "known_limit": "Where our DFT code holds a lanthanide's 4f shell in the core, it uses pslibrary's PAW files with an added f projector. That projector was set by agreement with VASP, so a repeat in VASP isn't wholly independent. Our DFT code often warns that a k-mesh, which is shifted off Γ, lacks the crystal's symmetry. For 107 bulk crystals with that warning, the HSE06 gaps were within 0.1 eV of VASP's. Its effect on the slabs is untested.", "warnings": ["The 4f electrons of Tm are held in the core, as for a trivalent atom, by pslibrary's PAW files with an added f projector that was set by agreement with VASP.", "Nothing tests how far the two crystals would react in time, or whether this interface could be grown. Other faces, endings or oxygen contents can give very different values."], "caution": "Some of these results are doubtful; see the notes after them.", "substrate": {"formula": "Tm2O2S", "space_group": "P-3m1", "lattice_lengths_A": [3.705, 3.705, 6.474], "face": "(0001)", "cells_in_the_ending": 1, "outer_planes_before_relaxing": "O, Tm at 0.6 Å, S at 2.4 Å", "on_the_relaxed_bare_face": "each element's outermost atom lies at a depth of 0.0 Å for O, 0.6 Å for Tm and 2.4 Å for S", "hse06_gap_eV": 4.13, "r2scan_rvv10_gap_without_spin_orbit_coupling_eV": 3.45, "spin_orbit_coupling_included": true, "bare_ionisation_energy_eV": 5.89, "bare_electron_affinity_eV": 1.76}, "film": {"formula": "Al2O3", "space_group": "R-3c", "lattice_lengths_A": [4.749, 4.749, 12.952], "face": "(0001)", "cells_in_the_ending": 1, "outer_planes_before_relaxing": "Al, O₃ at 0.8 Å, Al at 1.7 Å, Al at 2.2 Å", "on_the_relaxed_bare_face": "each element's outermost atom lies at a depth of 0.0 Å for Al and 0.1 Å for O", "note": "The lattice lengths are the unstrained crystal's, and the bare levels the strained film's.", "hse06_gap_eV": 8.2, "r2scan_rvv10_gap_without_spin_orbit_coupling_eV": 7.18, "spin_orbit_coupling_included": false, "bare_ionisation_energy_eV": 8.24, "bare_electron_affinity_eV": 0.05}, "fit": "4 cells of Al₂O₃(0001) on 7 of Tm₂O₂S(0001), with [1-210] along [5-4-10], in 83.2 Å² and 265 atoms; the film is strained by +3.2% and +3.2% in the plane and −1.4% along its normal", "values": {"valence_offset_eV": -2.69, "conduction_offset_eV": 1.38, "work_of_separation_J_per_m2": 1.22, "shortest_distance_across_A": 1.79, "interface_dipole_eV": -0.34, "alignment": "straddling (type I), with the lower conduction edge in Tm₂O₂S and the higher valence edge in Tm₂O₂S"}, "standard_errors": {}, "definitions": {"valence_offset_eV": "The film's valence edge less the substrate's.", "conduction_offset_eV": "The film's conduction edge less the substrate's.", "work_of_separation_J_per_m2": "The energy to part the interface into two relaxed slabs, with the film still strained.", "shortest_distance_across_A": "The shortest distance between an atom of the substrate and one of the film.", "interface_dipole_eV": "How far joining raises the film's levels against the substrate's, from where a common vacuum level puts them."}, "search": ["the learned potential PET-MAD, with D3's dispersion, relaxed 32 placings, and has a work of separation of 1.27 J/m² for this one", "Tm₂O₂S ends, before relaxing and in one cell of its face, in O, Tm at 0.6 Å, S at 2.4 Å", "Al₂O₃ ends, before relaxing and in one cell of its face, in Al, O₃ at 0.8 Å, Al at 1.7 Å, Al at 2.2 Å", "the potential has no spin, and was given Y in place of Tm"], "other_endings": [], "bonding": "shortest distance across 1.79 Å (Al–O, the film's atom first); contacts within 1.17 times their covalent radii and 0.7 Å of both atoms' shortest: Al–O 3.6 per nm² at 1.79–1.81 Å, O–Tm 4.8 per nm² at 2.36–2.47 Å", "structure": {"cell_A": [[-1.853, 9.627, 0.0], [-7.411, -6.418, 0.0], [0.0, 0.0, 50.4]], "symbols": "O Tm S Tm O O Tm S Tm O O Tm S Tm O O Tm S Tm O O Tm S Tm O O Tm S Tm O O Tm S Tm O O Tm S Tm O O Tm S Tm O O Tm S Tm O O Tm S Tm O O Tm S Tm O O Tm S Tm O O Tm S Tm O O Tm S Tm O O Tm S Tm O O Tm S Tm O O Tm S Tm O O Tm S Tm O O Tm S Tm O O Tm S Tm O Al O O O Al Al O O O Al Al O O O Al Al O O O Al Al O O O Al Al O O O Al Al O O O Al Al O O O Al Al O O O Al Al O O O Al Al O O O Al Al O O O Al Al O O O Al Al O O O Al Al O O O Al Al O O O Al Al O O O Al Al O O O Al Al O O O Al Al O O O Al Al O O O Al Al O O O Al Al O O O Al Al O O O Al Al O O O Al Al O O O Al Al O O O Al Al O O O Al Al O O O Al Al O O O Al Al O O O Al Al O O O Al", "substrate_atoms": 105, "positions_from_the_learned_potential_A": [[-5.56, -1.07, 7.32], [-3.71, -2.14, 7.95], [-5.56, -3.21, 9.84], [-5.56, -1.07, 11.73], [-3.71, -2.14, 12.35], [-5.56, -1.07, 14.03], [-3.71, -2.14, 14.59], [-5.56, -3.21, 16.43], [-5.56, -1.07, 18.26], [-3.71, -2.14, 18.83], [-5.58, -1.07, 20.57], [-3.71, -2.13, 21.14], [-5.55, -3.3, 22.95], [-5.59, -1.28, 24.65], [-3.73, -2.14, 25.32], [-7.41, 2.14, 7.32], [-5.56, 1.07, 7.95], [-7.41, 0.0, 9.84], [-7.41, 2.14, 11.73], [-5.56, 1.07, 12.35], [-7.41, 2.14, 14.03], [-5.56, 1.07, 14.59], [-7.41, -0.0, 16.43], [-7.41, 2.14, 18.26], [-5.56, 1.07, 18.83], [-7.41, 2.13, 20.58], [-5.55, 1.07, 21.15], [-7.47, 0.06, 23.12], [-7.45, 2.12, 24.96], [-5.63, 0.67, 25.85], [-3.71, 2.14, 7.32], [-1.85, 1.07, 7.95], [-3.71, 0.0, 9.84], [-3.71, 2.14, 11.73], [-1.85, 1.07, 12.35], [-3.71, 2.14, 14.03], [-1.85, 1.07, 14.59], [-3.71, -0.0, 16.43], [-3.71, 2.14, 18.26], [-1.85, 1.07, 18.83], [-3.72, 2.14, 20.56], [-1.86, 1.11, 21.21], [-3.78, 0.02, 22.98], [-3.83, 2.23, 25.95], [-2.03, 1.16, 25.6], [-5.56, 5.35, 7.32], [-3.71, 4.28, 7.95], [-5.56, 3.21, 9.84], [-5.56, 5.35, 11.73], [-3.71, 4.28, 12.35], [-5.56, 5.35, 14.03], [-3.71, 4.28, 14.59], [-5.56, 3.21, 16.43], [-5.56, 5.35, 18.26], [-3.71, 4.28, 18.83], [-5.55, 5.33, 20.58], [-3.68, 4.27, 21.18], [-5.57, 3.09, 23.18], [-5.44, 5.41, 24.67], [-3.71, 4.37, 25.52], [-7.41, -4.28, 7.32], [-7.41, 4.28, 7.95], [-0.0, 0.0, 9.84], [-7.41, -4.28, 11.73], [-7.41, 4.28, 12.35], [-7.41, -4.28, 14.03], [-7.41, 4.28, 14.59], [0.0, 0.0, 16.43], [-7.41, -4.28, 18.26], [-7.41, 4.28, 18.83], [-7.41, -4.31, 20.56], [-7.4, 4.27, 21.17], [-7.35, -6.36, 23.22], [-7.47, -4.35, 26.0], [-7.06, 4.27, 25.85], [-1.85, 5.35, 7.32], [-7.41, -2.14, 7.95], [-1.85, 3.21, 9.84], [-1.86, 5.35, 11.73], [-7.41, -2.14, 12.35], [-1.85, 5.35, 14.03], [-7.41, -2.14, 14.59], [-1.85, 3.21, 16.43], [-1.85, 5.35, 18.26], [-7.41, -2.14, 18.83], [-1.85, 5.38, 20.56], [-7.44, -2.17, 21.17], [-1.87, 3.26, 22.99], [-1.84, 5.2, 24.89], [-7.4, -2.29, 25.46], [-1.85, -1.07, 7.32], [-1.85, 7.49, 7.95], [-3.71, 6.42, 9.84], [-1.86, -1.07, 11.73], [-1.85, 7.49, 12.35], [-1.85, -1.07, 14.03], [-1.85, 7.49, 14.59], [-3.71, 6.42, 16.43], [-1.85, -1.07, 18.26], [-1.85, 7.49, 18.83], [-1.84, -1.04, 20.59], [-1.86, 7.51, 21.14], [-3.62, 6.47, 23.01], [-2.03, -0.9, 24.77], [-2.06, 7.66, 25.75], [-1.74, 3.02, 43.08], [-7.52, -3.91, 42.95], [-3.0, 1.87, 42.95], [-1.18, -0.12, 42.95], [-7.3, -5.53, 42.12], [-3.59, 5.16, 41.84], [-6.14, -4.55, 40.85], [-8.87, 2.6, 40.85], [-1.32, 1.39, 40.85], [-1.74, 3.02, 39.99], [-7.3, -5.53, 39.51], [-2.87, 2.05, 38.7], [-2.02, 4.49, 38.7], [-7.74, -3.88, 38.7], [-2.67, 0.35, 37.89], [-1.74, 3.02, 37.37], [-1.54, 1.33, 36.57], [-3.31, 3.7, 36.57], [-8.71, 2.44, 36.57], [-7.3, -5.53, 35.76], [-6.37, -2.86, 35.24], [-1.01, -0.09, 34.44], [-7.58, -4.07, 34.44], [-7.74, 3.61, 34.44], [-1.74, 3.02, 33.63], [-7.3, -5.53, 33.12], [-8.02, -2.42, 32.31], [-1.46, 1.56, 32.31], [-3.15, 3.51, 32.31], [-2.66, 0.31, 31.47], [-1.73, 3.02, 31.17], [-7.6, -3.85, 30.17], [-2.87, 1.94, 30.1], [-1.24, -0.14, 30.17], [-7.29, -5.55, 29.23], [-6.32, -2.75, 28.87], [-6.21, -4.4, 28.05], [-8.78, 2.61, 28.06], [-1.31, 1.44, 28.1], [-1.76, 3.06, 28.72], [-6.37, 4.63, 43.08], [-4.74, 4.11, 42.95], [-7.64, 3.48, 42.95], [-5.81, 1.49, 42.95], [-4.52, 2.49, 42.12], [-6.37, -2.86, 41.84], [-3.36, 3.48, 40.85], [-4.24, 1.0, 40.85], [-5.95, 3.0, 40.85], [-6.37, 4.63, 39.99], [-4.52, 2.49, 39.51], [-7.5, 3.65, 38.7], [-4.8, -3.53, 38.7], [-4.96, 4.14, 38.7], [-7.3, 1.95, 37.89], [-6.37, 4.63, 37.37], [-6.17, 2.93, 36.57], [-6.09, -4.32, 36.57], [-4.08, 0.84, 36.57], [-4.52, 2.49, 35.76], [-3.59, 5.16, 35.24], [-5.65, 1.51, 34.44], [-4.8, 3.96, 34.44], [-3.11, 2.0, 34.44], [-6.37, 4.63, 33.63], [-4.52, 2.49, 33.12], [-5.24, 5.61, 32.31], [-6.09, 3.16, 32.31], [-5.93, -4.51, 32.31], [-7.3, 1.95, 31.52], [-6.38, 4.66, 30.97], [-4.73, 4.18, 30.16], [-7.58, 3.46, 30.16], [-5.85, 1.47, 30.17], [-4.55, 2.5, 29.22], [-3.68, 5.17, 28.77], [-3.37, 3.47, 28.05], [-4.12, 1.0, 28.02], [-5.99, 2.93, 28.04], [-6.5, 4.54, 27.54], [-5.45, -0.18, 43.08], [-3.82, -0.7, 42.95], [-6.71, -1.33, 42.95], [-4.88, -3.33, 42.95], [-3.59, -2.32, 42.12], [-7.3, 1.95, 41.84], [-2.44, -1.34, 40.85], [-5.17, 5.81, 40.85], [-5.02, -1.82, 40.85], [-5.44, -0.18, 39.99], [-3.59, -2.32, 39.51], [-6.57, -1.16, 38.7], [-5.73, 1.28, 38.7], [-4.03, -0.67, 38.7], [-6.37, -2.86, 37.89], [-5.44, -0.18, 37.37], [-5.24, -1.88, 36.57], [-7.01, 0.49, 36.57], [-5.0, 5.65, 36.57], [-3.59, -2.32, 35.76], [-2.67, 0.35, 35.24], [-4.72, -3.3, 34.44], [-3.87, -0.86, 34.44], [-4.03, 6.81, 34.44], [-5.44, -0.18, 33.63], [-3.59, -2.32, 33.12], [-4.32, 0.79, 32.31], [-5.16, -1.65, 32.31], [-6.86, 0.3, 32.31], [-6.35, -2.84, 31.48], [-5.43, -0.19, 30.97], [-3.76, -0.6, 30.11], [-6.66, -1.37, 30.19], [-4.97, -3.32, 30.13], [-3.58, -2.31, 29.0], [-2.6, 0.29, 28.81], [-2.3, -1.3, 27.95], [-5.23, 5.71, 27.98], [-5.1, -1.69, 28.0], [-5.5, -0.02, 27.52], [-2.67, 7.84, 43.08], [-8.45, 0.9, 42.95], [-3.93, 6.69, 42.95], [-2.1, 4.69, 42.95], [-8.22, -0.72, 42.12], [-2.67, 0.35, 41.84], [-7.07, 0.27, 40.85], [-7.95, -2.21, 40.85], [-2.24, 6.21, 40.85], [-2.67, 7.84, 39.99], [-8.22, -0.72, 39.51], [-3.79, 6.86, 38.7], [-1.1, -0.32, 38.7], [-8.67, 0.93, 38.7], [-3.59, 5.16, 37.89], [-2.67, 7.84, 37.37], [-2.46, 6.14, 36.57], [-2.38, -1.12, 36.57], [-7.78, -2.37, 36.57], [-8.22, -0.72, 35.76], [-7.3, 1.95, 35.24], [-1.94, 4.72, 34.44], [-8.51, 0.75, 34.44], [-6.81, -1.21, 34.44], [-2.67, 7.84, 33.63], [-8.22, -0.72, 33.12], [-8.95, 2.4, 32.31], [-2.38, 6.37, 32.31], [-2.22, -1.3, 32.31], [-3.63, 5.18, 31.46], [-2.67, 7.82, 30.96], [-8.44, 0.97, 30.18], [-3.88, 6.6, 30.12], [-2.12, 4.52, 30.08], [-8.22, -0.7, 29.13], [-7.31, 1.96, 28.93], [-7.11, 0.36, 28.1], [-7.91, -2.29, 28.12], [-2.31, 6.12, 28.06], [-2.5, 7.77, 27.49]], "relaxed_positions_A": [[-5.56, -1.07, 7.32], [-3.71, -2.14, 7.95], [-5.56, -3.21, 9.84], [-5.56, -1.07, 11.73], [-3.71, -2.14, 12.35], [-5.56, -1.07, 14.03], [-3.71, -2.14, 14.59], [-5.56, -3.21, 16.43], [-5.56, -1.07, 18.26], [-3.71, -2.14, 18.83], [-5.58, -1.07, 20.51], [-3.71, -2.14, 21.06], [-5.53, -3.3, 22.82], [-5.6, -1.33, 24.53], [-3.73, -2.16, 25.15], [-7.41, 2.14, 7.32], [-5.56, 1.07, 7.95], [-7.41, 0.0, 9.84], [-7.41, 2.14, 11.73], [-5.56, 1.07, 12.35], [-7.41, 2.14, 14.03], [-5.56, 1.07, 14.59], [-7.41, 0.0, 16.43], [-7.41, 2.14, 18.26], [-5.56, 1.07, 18.83], [-7.42, 2.13, 20.52], [-5.55, 1.07, 21.07], [-7.46, 0.03, 23.02], [-7.48, 2.13, 24.77], [-5.59, 0.65, 25.66], [-3.71, 2.14, 7.32], [-1.85, 1.07, 7.95], [-3.71, 0.0, 9.84], [-3.71, 2.14, 11.73], [-1.85, 1.07, 12.35], [-3.71, 2.14, 14.03], [-1.85, 1.07, 14.59], [-3.71, 0.0, 16.43], [-3.71, 2.14, 18.26], [-1.85, 1.07, 18.83], [-3.72, 2.14, 20.49], [-1.87, 1.09, 21.1], [-3.78, -0.01, 22.85], [-3.84, 2.21, 25.81], [-2.05, 1.15, 25.45], [-5.56, 5.35, 7.32], [-3.71, 4.28, 7.95], [-5.56, 3.21, 9.84], [-5.56, 5.35, 11.73], [-3.71, 4.28, 12.35], [-5.56, 5.35, 14.03], [-3.71, 4.28, 14.59], [-5.56, 3.21, 16.43], [-5.56, 5.35, 18.26], [-3.71, 4.28, 18.83], [-5.54, 5.32, 20.51], [-3.68, 4.27, 21.07], [-5.59, 3.11, 23.04], [-5.41, 5.4, 24.53], [-3.7, 4.33, 25.34], [-7.41, -4.28, 7.32], [-7.41, 4.28, 7.95], [-0.0, 0.0, 9.84], [-7.41, -4.28, 11.73], [-7.41, 4.28, 12.35], [-7.41, -4.28, 14.03], [-7.41, 4.28, 14.59], [0.0, 0.0, 16.43], [-7.41, -4.28, 18.26], [-7.41, 4.28, 18.83], [-7.41, -4.31, 20.5], [-7.4, 4.27, 21.08], [-7.37, -6.37, 23.09], [-7.48, -4.41, 25.85], [-7.06, 4.27, 25.66], [-1.85, 5.35, 7.32], [-7.41, -2.14, 7.95], [-1.85, 3.21, 9.84], [-1.86, 5.35, 11.73], [-7.41, -2.14, 12.35], [-1.85, 5.35, 14.03], [-7.41, -2.14, 14.59], [-1.85, 3.21, 16.43], [-1.85, 5.35, 18.26], [-7.41, -2.14, 18.83], [-1.84, 5.38, 20.49], [-7.43, -2.18, 21.07], [-1.87, 3.23, 22.83], [-1.83, 5.09, 24.66], [-7.42, -2.36, 25.3], [-1.85, -1.07, 7.32], [-1.85, 7.49, 7.95], [-3.71, 6.42, 9.84], [-1.86, -1.07, 11.73], [-1.85, 7.49, 12.35], [-1.85, -1.07, 14.03], [-1.85, 7.49, 14.59], [-3.71, 6.42, 16.43], [-1.85, -1.07, 18.26], [-1.85, 7.49, 18.83], [-1.83, -1.06, 20.52], [-1.85, 7.5, 21.06], [-3.61, 6.45, 22.9], [-2.05, -0.9, 24.63], [-2.07, 7.77, 25.58], [-1.74, 3.05, 42.9], [-7.52, -3.89, 42.78], [-3.0, 1.9, 42.77], [-1.17, -0.09, 42.77], [-7.29, -5.5, 41.95], [-3.59, 5.19, 41.67], [-6.14, -4.52, 40.67], [-8.87, 2.63, 40.67], [-1.32, 1.42, 40.67], [-1.74, 3.05, 39.81], [-7.29, -5.51, 39.34], [-2.86, 2.07, 38.52], [-2.02, 4.52, 38.52], [-7.74, -3.86, 38.52], [-2.66, 0.38, 37.71], [-1.74, 3.05, 37.2], [-1.53, 1.35, 36.39], [-3.31, 3.73, 36.39], [-8.7, 2.47, 36.39], [-7.29, -5.51, 35.58], [-6.37, -2.83, 35.07], [-1.01, -0.07, 34.26], [-7.58, -4.04, 34.26], [-7.74, 3.63, 34.26], [-1.74, 3.05, 33.46], [-7.29, -5.51, 32.94], [-8.02, -2.39, 32.13], [-1.45, 1.59, 32.13], [-3.15, 3.54, 32.13], [-2.65, 0.34, 31.29], [-1.73, 3.05, 30.99], [-7.6, -3.82, 29.99], [-2.87, 1.96, 29.92], [-1.24, -0.11, 30.0], [-7.28, -5.52, 29.06], [-6.32, -2.72, 28.68], [-6.21, -4.37, 27.85], [-8.78, 2.65, 27.9], [-1.3, 1.47, 27.92], [-1.75, 3.1, 28.53], [-6.37, 4.66, 42.9], [-4.74, 4.14, 42.78], [-7.63, 3.51, 42.77], [-5.8, 1.51, 42.77], [-4.51, 2.52, 41.95], [-6.37, -2.83, 41.67], [-3.36, 3.5, 40.67], [-4.24, 1.02, 40.67], [-5.95, 3.02, 40.67], [-6.37, 4.66, 39.81], [-4.51, 2.52, 39.34], [-7.5, 3.68, 38.52], [-4.8, -3.51, 38.52], [-4.96, 4.17, 38.52], [-7.29, 1.98, 37.71], [-6.37, 4.66, 37.2], [-6.17, 2.96, 36.39], [-6.08, -4.3, 36.39], [-4.07, 0.87, 36.39], [-4.51, 2.52, 35.58], [-3.59, 5.19, 35.07], [-5.64, 1.54, 34.26], [-4.8, 3.98, 34.26], [-3.1, 2.03, 34.26], [-6.37, 4.66, 33.46], [-4.51, 2.52, 32.94], [-5.24, 5.63, 32.13], [-6.08, 3.19, 32.13], [-5.93, -4.48, 32.13], [-7.3, 1.98, 31.34], [-6.37, 4.68, 30.8], [-4.73, 4.21, 29.98], [-7.58, 3.49, 29.99], [-5.84, 1.5, 30.0], [-4.55, 2.53, 29.05], [-3.68, 5.2, 28.59], [-3.36, 3.49, 27.87], [-4.11, 1.03, 27.84], [-5.98, 2.96, 27.87], [-6.51, 4.56, 27.35], [-5.44, -0.16, 42.9], [-3.81, -0.68, 42.78], [-6.71, -1.31, 42.77], [-4.88, -3.3, 42.77], [-3.59, -2.3, 41.95], [-7.29, 1.98, 41.67], [-2.43, -1.31, 40.67], [-5.16, 5.84, 40.67], [-5.02, -1.79, 40.67], [-5.44, -0.16, 39.81], [-3.59, -2.3, 39.34], [-6.57, -1.14, 38.52], [-5.72, 1.31, 38.52], [-4.03, -0.65, 38.52], [-6.37, -2.83, 37.71], [-5.44, -0.16, 37.2], [-5.24, -1.85, 36.39], [-7.01, 0.52, 36.39], [-5.0, 5.68, 36.39], [-3.59, -2.3, 35.58], [-2.66, 0.38, 35.07], [-4.72, -3.27, 34.26], [-3.87, -0.83, 34.26], [-4.03, 6.84, 34.26], [-5.44, -0.16, 33.46], [-3.59, -2.3, 32.94], [-4.31, 0.82, 32.13], [-5.16, -1.62, 32.13], [-6.85, 0.33, 32.13], [-6.35, -2.81, 31.3], [-5.43, -0.16, 30.79], [-3.76, -0.57, 29.94], [-6.65, -1.34, 30.01], [-4.97, -3.3, 29.95], [-3.58, -2.28, 28.82], [-2.59, 0.32, 28.63], [-2.3, -1.27, 27.78], [-5.23, 5.74, 27.79], [-5.1, -1.67, 27.82], [-5.5, 0.01, 27.35], [-2.66, 7.87, 42.9], [-8.45, 0.93, 42.78], [-3.93, 6.72, 42.77], [-2.1, 4.72, 42.77], [-8.22, -0.69, 41.95], [-2.66, 0.38, 41.67], [-7.06, 0.29, 40.67], [-7.94, -2.19, 40.67], [-2.24, 6.23, 40.67], [-2.66, 7.86, 39.81], [-8.22, -0.69, 39.34], [-3.79, 6.89, 38.52], [-1.09, -0.3, 38.52], [-8.66, 0.96, 38.52], [-3.59, 5.19, 37.71], [-2.66, 7.86, 37.2], [-2.46, 6.17, 36.39], [-2.38, -1.09, 36.39], [-7.78, -2.34, 36.39], [-8.22, -0.69, 35.58], [-7.29, 1.98, 35.07], [-1.94, 4.75, 34.26], [-8.5, 0.77, 34.26], [-6.81, -1.18, 34.26], [-2.66, 7.86, 33.46], [-8.22, -0.69, 32.94], [-8.95, 2.42, 32.13], [-2.38, 6.4, 32.13], [-2.22, -1.27, 32.13], [-3.62, 5.2, 31.27], [-2.67, 7.85, 30.79], [-8.43, 1.0, 30.01], [-3.88, 6.63, 29.95], [-2.13, 4.56, 29.92], [-8.21, -0.67, 28.96], [-7.3, 1.99, 28.75], [-7.1, 0.39, 27.92], [-7.91, -2.24, 27.96], [-2.31, 6.16, 27.89], [-2.49, 7.81, 27.31]], "largest_force_eV_per_A": 0.043}, "notes_on_the_results": {"warnings": ["The slab of Tm₂O₂S carries a field, by which its levels are put 0.15 eV higher at the interface than in its middle. The values are less sure for that.", "The joined cell has rearranged, moving an atom of Al in Al₂O₃ by 1.5 Å, and another search could end elsewhere."]}, "run_times": ["structure search with the learned potential PET-MAD and D3 (265 atoms): 717 s on 16 vCPUs (AMD EPYC).", "r²SCAN+rVV10 potentials and edges of a bulk crystal in our DFT code, 2 runs (5 to 10 atoms): 8 s each on 16 vCPUs (AMD EPYC, Intel Xeon).", "HSE06 band edges of a bulk crystal in our DFT code (5 atoms): 21 s on 16 vCPUs (AMD EPYC).", "HSE06 band edges of a bulk crystal in our DFT code (10 atoms): 20 s on 16 vCPUs (Intel Xeon).", "r²SCAN+rVV10 relaxation of a slab in our DFT code, 3 runs (105 to 265 atoms): 178 to 702 s each on 16 vCPUs (Intel Xeon).", "r²SCAN+rVV10 single point of a slab in our DFT code (265 atoms): 321 s on 60 vCPUs (Intel Xeon).", "r²SCAN+rVV10 single point of a slab in our DFT code, 2 runs (105 to 160 atoms): 179 to 182 s each on 16 vCPUs (Intel Xeon)."]}